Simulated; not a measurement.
{"property": "segregation of a dopant, solute or vacancy to a planar fault", "host": "Au", "host_structure": "fcc", "fault": "top of the slip by 1/6[1 1 -2] on (1 1 1)", "guest": "Pd on a site of Au", "series": ["Guests on sites of Au at the top of the slip by 1/6[1 1 -2] on (1 1 1) in fcc Au"], "definition": "A segregation energy is that of the cell with the guest at a site, less that with it at the reference, 10.8 Å from the fault's middle. A negative one means that the fault binds the guest. The crystal has slipped by 0.55 of the vector, where its energy is highest, so a negative one lowers the barrier to slip.", "method": "r²SCAN, with plane waves and PAW, in a fixed periodic cell of 108 sites, in which the faults lie 22 Å apart and the guest 10.1 Å from its images. The learned potential PET-MAD, which knows no charge, relaxed 15 starts, with the guest or its neighbours pushed off each site. r²SCAN relaxed every atom, from each ideal site, keeping each start's symmetry, with each atomic plane's centre held sideways. The plane waves faded out smoothly about a cutoff of 420 eV, with Gaussian smearing of 0.2 eV, and energies are taken to zero width. It was relaxed on 4×4×1 k-points, and its energy is on 6×6×2. The DFT code's search for lower electronic states ran on each final structure, on the coarser mesh, and included magnetic ones. PBEsol and RPBE repeated the main sites as single points on r²SCAN's structures, at 360 and 360 eV. The structures were scaled by 0.990 for PBEsol and 1.018 for RPBE, which brings the pure host to that functional's own volume. There is no spin–orbit coupling, and no vibration or temperature. Neighbours are listed out to 3.56 Å, or to 1.22 times the nearest one's distance if that is more.", "known_errors": "These segregation energies haven't been checked against measurements. Wider or longer cells, or denser k-meshes, moved the energies of ten substitutional solutes in nonmagnetic elemental metals by 0.005 eV (5%) on average, and at most by 0.02. Larger cells weren't tried in compounds. A search with three times the starts and no symmetry changed one of 13 cases drawn at random, none of them an interstitial, by over 0.01 eV. That was Ni in TiN, by 0.06, which can leave its site in several directions. A metal's expansion is an estimate, corrected by the finer mesh's stress and a guessed stiffness, and can differ by 0.05 Å from its relaxed structure's.", "segregation_energy_on_the_site_nearest_the_fault's_middle_eV": {"r2SCAN": 0.074, "PBEsol": 0.079, "RPBE": 0.062}, "agreement": "The methods agree on the sign. They span 0.017, or 24% of their mean size.", "lowest_site_near_the_fault": {"height_ang": -6.0, "segregation_energy_eV": {"r2SCAN": 0.005, "PBEsol": 0.008, "RPBE": 0.003}}, "sites": [{"height_ang": -1.23, "segregation_energy_eV": {"r2SCAN": 0.074, "PBEsol": 0.079, "RPBE": 0.062}, "r2SCAN": {"without_the_guest": {"neighbours_ang": "2 Au at 2.857, 6 Au at 2.916, 3 Au at 2.924, 1 Au at 3.462", "bader_charge_e": 0.0}, "neighbours_ang": "2 Au at 2.832, 4 Au at 2.892, 5 Au at 2.896, 1 Au at 3.448", "move_off_the_site_ang": 0.0, "bader_charge_e": 0.08, "segregation_on_the_coarser_mesh_eV": 0.052}}, {"height_ang": -3.62, "segregation_energy_eV": {"r2SCAN": 0.022, "PBEsol": 0.027, "RPBE": 0.018}, "r2SCAN": {"without_the_guest": {"neighbours_ang": "9 Au at 2.916, 3 Au at 2.924", "bader_charge_e": 0.0}, "neighbours_ang": "3 Au at 2.889, 6 Au at 2.893, 3 Au at 2.900", "move_off_the_site_ang": 0.0, "bader_charge_e": 0.08, "segregation_on_the_coarser_mesh_eV": 0.018}}, {"height_ang": -6.0, "segregation_energy_eV": {"r2SCAN": 0.005, "PBEsol": 0.008, "RPBE": 0.003}, "r2SCAN": {"without_the_guest": {"neighbours_ang": "12 Au at 2.916", "bader_charge_e": 0.0}, "neighbours_ang": "12 Au at 2.892", "move_off_the_site_ang": 0.0, "bader_charge_e": 0.08, "segregation_on_the_coarser_mesh_eV": 0.007}}, {"height_ang": -8.38, "segregation_energy_eV": {"r2SCAN": 0.001}, "r2SCAN": {"without_the_guest": {"neighbours_ang": "12 Au at 2.916", "bader_charge_e": 0.0}, "neighbours_ang": "12 Au at 2.892", "move_off_the_site_ang": 0.0, "bader_charge_e": 0.08, "segregation_on_the_coarser_mesh_eV": 0.0}}, {"height_ang": -10.76, "role": "the reference", "stands_at_eV": 0.0, "r2SCAN": {"without_the_guest": {"neighbours_ang": "12 Au at 2.917", "bader_charge_e": 0.0}, "neighbours_ang": "12 Au at 2.892", "move_off_the_site_ang": 0.0, "bader_charge_e": 0.08}}], "change_in_the_fault's_energy_for_each_percent_of_those_sites_mJ_per_m2": {"about": "It's an estimate for dilute guests spread at random, with no segregation. One part sums the energies on the 6 atomic planes of Au nearest the fault, and is uncertain by about 0.7, from the reference alone. The other is from the fault's own stress, as each per cent changes the lattice by −0.055%, taken as alike along all axes.", "r2SCAN": 3.0, "its_parts": {"from_the_sites": 4.4, "from_the_lattice": -1.4}}, "relaxation_volume_at_the_reference_from_the_cell's_pressure_r2SCAN_ang3": -2.9, "clean_fault_r2SCAN": {"energy_mJ_per_m2": 76.1, "expansion_along_the_normal_ang": 0.09, "volume_for_each_site_ang3": 17.62}, "perfect_crystal_r2SCAN": {"space_group": "Fm-3m (225)", "unstrained_cell_to_which_the_indices_refer": {"a_ang": 4.124, "b_ang": 4.124, "c_ang": 4.124, "alpha": 90.0, "beta": 90.0, "gamma": 90.0}, "bulk_modulus_at_fixed_shape_and_sites_GPa": 154}, "structures_r2SCAN": {"about": "The atoms are those nearest the guest, in Å from it, with z along the fault's normal.", "cell_ang": [[8.749, -5.051, 0.0], [0.0, 10.103, 0.0], [0.802, 0.463, 21.524]], "at_a_height_of_-1.23_ang": ["Pd 0.000 0.000 0.000", "Au 0.794 -1.214 2.432", "Au -0.654 1.294 2.432", "Au 1.443 2.505 0.003", "Au 2.891 -0.003 0.003", "Au -1.443 -2.507 0.003", "Au -2.893 0.004 0.003", "Au -1.447 -0.835 -2.365", "Au 1.445 -0.836 -2.367", "Au 1.446 -2.509 0.001", "Au -0.001 1.669 -2.367", "Au -1.450 2.507 0.001", "Au -2.105 -1.216 2.446", "Au 2.251 1.300 2.446", "Au 2.917 1.684 -2.384", "Au -0.001 -3.369 -2.383", "Au -2.918 1.684 -2.383", "Au -0.655 -3.747 2.453", "Au -3.572 1.306 2.453", "Au 3.715 -1.222 2.452", "Au 0.799 3.828 2.452", "Au -0.655 -0.378 4.838", "Au 2.259 -3.745 2.450", "Au -2.114 3.828 2.450", "Au 2.912 -3.366 -2.382", "Au -1.459 4.205 -2.382", "Au 1.456 0.841 -4.761", "Au -4.372 -0.841 -2.381", "Au -2.914 -3.366 -2.381", "Au -0.001 -1.684 -4.761"], "at_the_reference": ["Pd 0.000 0.000 0.000", "Au 1.446 0.835 2.360", "Au -1.446 -0.835 -2.360", "Au 0.000 -1.670 2.360", "Au 1.446 -0.835 -2.360", "Au -1.446 0.835 2.360", "Au 0.000 1.670 -2.360", "Au 1.446 -2.505 0.000", "Au -1.446 2.505 0.000", "Au 1.447 2.506 0.000", "Au 2.894 0.000 0.000", "Au -1.447 -2.506 0.000", "Au -2.894 0.000 0.000", "Au 0.000 -3.369 -2.377", "Au 2.918 -1.685 2.377", "Au -2.918 1.685 -2.377", "Au 0.000 3.369 2.377", "Au 2.918 1.685 -2.378", "Au -2.918 -1.685 2.378", "Au 1.457 0.841 -4.754", "Au -1.457 -0.841 4.754", "Au 1.457 -0.842 4.754", "Au 0.000 -1.683 -4.754", "Au 0.000 1.683 4.754", "Au -1.457 0.842 -4.754", "Au 2.913 3.365 2.376", "Au -4.371 -0.840 -2.376", "Au 4.371 0.840 2.376", "Au -2.913 -3.365 -2.376", "Au 1.458 -4.205 2.376"]}, "run_times": ["r²SCAN relaxation of the perfect crystal, in the DFT code (1 atoms): 12 s on 8 vCPUs (AMD EPYC).", "r²SCAN single points of the perfect crystal, in the DFT code (9 atoms): 137 s on 8 vCPUs (AMD EPYC).", "r²SCAN relaxations and single points along a slip, in the DFT code, 2 runs (9 atoms): 99 to 1,285 s each on 16 vCPUs (AMD EPYC).", "a search of a guest's sites and forms on the learned potential PET-MAD (108 atoms): 51 s on 16 vCPUs (AMD EPYC).", "r²SCAN runs of the wide cell without a guest, in the DFT code, 2 runs (108 atoms): 230 to 742 s each on 16 vCPUs (AMD EPYC, Intel Xeon).", "r²SCAN relaxation and single point of a guest at one site, in the DFT code, 5 runs (108 atoms): 1,703 to 2,393 s each on 16 vCPUs (Intel Xeon, Intel Xeon 6975P-C, Intel Xeon Platinum 8488C).", "PBEsol search for the perfect crystal's volume, in the DFT code (1 atoms): 5 s on 8 vCPUs (AMD EPYC).", "PBEsol single points on r²SCAN's structures, in the DFT code, 4 runs (108 atoms): 634 to 1,012 s each on 16 vCPUs (AMD EPYC, Intel Xeon).", "RPBE search for the perfect crystal's volume, in the DFT code (1 atoms): 5 s on 8 vCPUs (AMD EPYC).", "RPBE single points on r²SCAN's structures, in the DFT code, 4 runs (108 atoms): 328 to 911 s each on 16 vCPUs (AMD EPYC, Intel Xeon)."]}